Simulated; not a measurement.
{"title": "Diffusion of Be through ordered Ti₂CN, as an interstitial", "series": ["Be in conducting nitrides, between the sites", "Guests in ordered Ti₂CN, between the sites"], "method": "Plane-wave PAW DFT in our DFT code, in a neutral periodic cell of the ideal crystal, of fixed size, at 0 K, with no zero-point energy or spin–orbit coupling. The learned potential PET-OMat-S 1.0 proposed starting structures, and gives none of the values. r²SCAN relaxed them with quicker settings: a 2×2×2 k-mesh, a smearing of 0.2 eV, coarser grids, larger cores for a host's late metals, and plane waves that fade out around 390 eV. r²SCAN's energies are single points at those structures, on a 6×6×6 mesh (interpolated from a coarser one) with that cutoff at 510 eV and a search for lower electronic and magnetic states, and are extrapolated from a smearing of 0.1 eV to none. PBEsol, RPBE and optB86b-vdW gave single points on the coarse mesh, with spin only where r²SCAN has moments and with those structures stretched to each one's own lattice, and take r²SCAN's correction for the mesh.", "search": "The potential found 9 forms and tried 32 paths between them. r²SCAN then made 8 relaxations, screened the saddles that could matter by single points, and made 3 climbing-image elastic bands, from bent starts. No saddle's vibrations were calculated. The search lets the guest push out a host atom that stays near, but adds no other defect to the ideal crystal. This is diffusion through the perfect lattice, while in a real film grain boundaries are often much faster.", "definitions": "The migration barrier is the highest saddle of the lowest path found on which the guest can travel without end, over the defect's lowest form. The highest saddle over the guest's own element is the solution energy plus the barrier. The guest comes from hexagonal close-packed Be. The host's formation energy takes its carbon from diamond. A relaxation volume is by how much the defect would swell the crystal at a fixed shape (which the bulk modulus also assumes), and directions are on the conventional cell's three axes.", "known_errors": "Interstitials' barriers in compounds haven't been checked against measurements. In tests, a final mesh 1.6 times as dense moved 9 barriers by 0.01 eV on average (0.4% of their size, and 0.03 eV at most), and 21 vacancies' formation energies by 0.03 eV on average (1.4% of their size, and 0.13 eV at most). Cells of twice the size moved 14 barriers by 0.09 eV on average (3.0% of their size, and 0.39 eV at most), and 12 vacancies' formation energies by 0.07 eV on average (2.3% of their size, and 0.29 eV at most). VASP in our DFT code's place moved 7 barriers by 0.01 eV on average (0.3% of their size, and 0.02 eV at most), and 4 vacancies' formation energies by 0.01 eV on average (0.3% of their size, and 0.02 eV at most). The search can miss a lower path or form. Of 53 routes that a test searched again, twice as hard and with other potentials, 4 ended with a saddle or a resting form over 0.1 eV lower, and 2 with one that much higher, by up to 23% of the barrier. ", "host": {"name": "ordered Ti₂CN", "structure": "rock salt with C and N in the γ-LiFeO₂ order, as a model of the random alloy", "space_group": "I4_1/amd (141)", "r²SCAN lattice constants, Å": [4.272, 4.272, 8.582], "r²SCAN bulk modulus, GPa": 280, "supercell": "128 sites, at least 12.08 Å from their images", "formation energy, eV per atom": {"r²SCAN": -1.54, "PBEsol": -1.47, "RPBE": -1.24, "optB86b-vdW": -1.49}, "r²SCAN mean Bader charges, e": {"Ti": 1.83, "C": -1.9, "N": -1.76}}, "values": {"migration barrier, eV": {"r²SCAN": 1.78, "PBEsol": 1.86, "RPBE": 1.69, "optB86b-vdW": 1.77}, "solution energy, eV": {"r²SCAN": 3.47, "PBEsol": 3.24, "RPBE": 3.15, "optB86b-vdW": 3.22}, "highest saddle over the guest's own element, eV": {"r²SCAN": 5.24, "PBEsol": 5.09, "RPBE": 4.85, "optB86b-vdW": 4.99}, "directions": "That barrier is for travel along [1 0 0] or any equivalent.", "migration barrier in all three dimensions, eV": {"r²SCAN": 1.92, "PBEsol": 1.99, "RPBE": 1.82, "optB86b-vdW": 1.9}, "agreement": "r²SCAN, PBEsol, RPBE and optB86b-vdW put the migration barrier from 1.69 to 1.86 eV, a spread of 10% of r²SCAN's value."}, "rates": {"about": "Each is log₁₀ of a rate in s⁻¹, as ν exp(−E/kT) with that functional's energy. ν is 15 THz, the frequency in a sine-shaped well of the limiting hop's r²SCAN height, length and mass. That leaves out the entropy and the number of equivalent hops, which can add two or more decades, and an error of 0.1 eV is 0.75 decades at 400 °C.", "one interstitial's passages over the highest saddle": {"100 °C": {"r²SCAN": -10.8, "PBEsol": -11.9, "RPBE": -9.7, "optB86b-vdW": -10.7}, "400 °C": {"r²SCAN": -0.1, "PBEsol": -0.7, "RPBE": 0.5, "optB86b-vdW": -0.1}, "800 °C": {"r²SCAN": 4.8, "PBEsol": 4.5, "RPBE": 5.2, "optB86b-vdW": 4.8}}}, "the lowest form, in r²SCAN": {"form": "The guest lies off the sites, 1.8 Å from the nearest.", "guest's nearest atoms' distances, Å": {"N": [1.7, 1.7], "C": [1.83, 1.83], "Ti": [2.1, 2.1, 2.15, 2.15]}, "guest's Bader charge, e": 1.61, "guest's Bader volume, Å³": 1.4, "guest's moment, μB": 0.0, "relaxation volume, Å³": 8.8, "atoms around the guest (x y z from it, Å)": "N 1.00 -0.94 1.01; N -1.00 -0.94 -1.01; C -1.03 1.10 1.03; C 1.03 1.10 -1.03; Ti 1.26 -1.12 -1.25; Ti -1.26 -1.12 1.25; Ti -1.18 1.35 -1.18; Ti 1.19 1.35 1.18; Ti 1.06 -3.13 1.04; Ti -1.06 -3.13 -1.04"}, "the highest saddle, in r²SCAN": {"on a hop in which": "the guest moves 2.14 Å", "guest's nearest atoms' distances, Å": {"N": [1.51], "C": [1.63], "Ti": [1.95]}, "guest's Bader charge, e": 1.56, "guest's Bader volume, Å³": 1.7, "guest's moment, μB": 0.0, "relaxation volume, Å³": 11.3, "atoms around the guest (x y z from it, Å)": "N 0.00 1.25 0.84; C 0.00 -0.98 -1.31; Ti 0.00 -1.49 1.25; Ti 0.00 1.32 -1.54; C -2.07 -1.03 0.90; C 2.07 -1.03 0.90; Ti -2.16 1.14 0.91; Ti 2.16 1.14 0.91; Ti -2.11 -1.01 -1.22; Ti 2.11 -1.01 -1.22; N -2.13 1.16 -1.30; N 2.13 1.16 -1.30; Ti 0.00 1.16 3.08; N 0.00 -1.03 3.13; Ti 0.00 3.32 0.86; N 0.00 -3.33 0.88; Ti 0.00 -3.19 -1.32"}, "path": {"about": "Energies here are r²SCAN's with the quicker settings, over form A, which is the lowest with the final ones. These hops can be repeated without end, and each round advances the guest by 2.14 Å along [1 0 0] on average.", "forms": {"A": {"energy, eV": 0.0, "form": "The guest lies off the sites, 1.8 Å from the nearest."}}, "hops": [{"from": "A", "to": "A", "in which": "the guest moves 2.14 Å", "top, eV": 1.8}]}, "run_times": ["r²SCAN relaxation of the perfect supercell, in our DFT code (128 atoms): 63 s on 16 vCPUs (AMD EPYC).", "r²SCAN single points at the full cutoff, on the fine mesh with a search for lower electronic states, and on the coarse mesh, in our DFT code (128 atoms): 909 s on 16 vCPUs (AMD EPYC).", "single points in PBEsol, RPBE, optB86b-vdW, in our DFT code (128 atoms): 143 s on 8 vCPUs (AMD EPYC).", "relaxations of a reference crystal or molecule in each functional, in our DFT code, 10 runs (2 to 8 atoms): 5 to 119 s each on 8 vCPUs (AMD EPYC).", "a search for forms and paths with the learned potential PET-OMat-S 1.0, which only proposes structures (129 atoms): 317 s on 8 vCPUs (Intel Xeon).", "a stretch of the search for the lowest path, which is many r²SCAN relaxations and elastic bands, in our DFT code (129 atoms): 105 s on one H100.", "r²SCAN single points at the full cutoff, on the fine mesh with a search for lower electronic states, and on the coarse mesh, in our DFT code, 3 runs (129 atoms): 39 to 55 s each on one H100.", "single points in PBEsol, RPBE, optB86b-vdW, in our DFT code (129 atoms): 22 s on one H100."]}